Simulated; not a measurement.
{"reaction": "Cu(iPr-amd) + N2H4 → Cu(NH2NH) + HiPr-amd", "what": "Protolysis in the gas: the NH2NH of N2H4 takes the place of iPr-amd on Cu, and that leaves with its H.", "abbreviations": {"HiPr-amd": "N,N'-diisopropylacetamidine, C8H18N2", "iPr-amd": "N,N'-diisopropylacetamidinate, C8H17N2"}, "about": "One reaction of two uncharged molecules in the gas. The first is a precursor for atomic layer or chemical vapour deposition, a fragment of one or the product of its earlier exchanges, and the other a co-reactant, etchant, by-product or radical that it may meet. Such reactions run where doses overlap, and are only analogues of those on a surface. The reaction was listed by rule, so the same pair may react faster in another way, and its molecules may never have been made. Each is taken as a monomer, though some, such as BH3 and many of Al's, dimerise. Formulas show which atoms are joined, and no multiple bonds.", "method": {"program": "PySCF 2.15.1, in Gaussian basis sets with density fitting. Elements beyond Kr have scalar-relativistic core potentials, and lighter ones no relativity.", "search": "The learned potential OrbMol-v2 searched each molecule's shapes, conformers and spins. It sought the path from random guesses with the bonds half made, and by drawing the free molecules together, and followed each saddle down on both sides. Isomers of one complex are taken to interconvert freely.", "structures": "The lowest few forms of each molecule and the lowest path's saddles were relaxed in ωB97X-D3(BJ), in def2-TZVP with def2-SVP on C and H. So were that path's intermediates, and the reactants' complex and the deepest one where the potential binds them by over 34 kJ/mol, in one whole spin. That functional also gave the harmonic vibrations (by finite differences), the dipoles, the Mayer bond orders and the Hirshfeld charges, whose free atoms are spherical, spin-restricted Hartree–Fock ones.", "energies": "Single points on those structures in def2-TZVPD, with no counterpoise correction. ωB97M-V is the main method, and each molecule has the spin that is lowest in it. Open shells are unrestricted, and so is a singlet saddle, pair's complex or molecule with a partly filled d shell, where ωB97X-D3(BJ) finds that lower. Those states were tested for stability only in that functional, from which the others start. The d⁰ molecules of Cr, Ru and Os were tested too, unless a doubt says otherwise, but are taken as open shells only where all four functionals prefer that by 8 kJ/mol or more, since exact exchange favours it. Other singlet molecules are restricted and untested. r²SCAN has no exact exchange, and usually puts barriers too low. Spin–orbit coupling is left out, but for the levels of free O, OH and halogen atoms, which are from separate first-order PBE0 runs in our DFT code.", "thermal_terms": "Ideal gases at 1 bar, of rigid rotors with unscaled harmonic vibrations, each in one conformer. The entropy of modes under about 100 cm⁻¹ is damped by Grimme's formula. All the methods share these terms.", "rates": "Transition-state theory from the free reactants over each saddle, with Eckart's tunnelling. That is in series with their meeting, as hard spheres 5 Å across, and with the products' parting, by detailed balance with such a meeting (or for a single product, with its falling apart at kT/h). They're forward rates, in the limit of high pressure, with any complex in a steady state. An error of 10 kJ/mol changes one eightfold at 300 °C. The shared entropies' error can be tenfold too, and isn't in the spread."}, "known_errors": ["Against measurements on small molecules, ωB97M-V missed three of our five marks. Its reaction enthalpies are off by 7 kJ/mol on average (8%) in 27 cases with no transition metal, which passed, and by 20 (24%) in 14 with one, which missed. Its 16 rates of abstraction are off threefold on average, which passed. Its 12 other rates are off twentyfold, and their changes between like cases by 106%, which missed. The worst are its only two of transition metals: Ti(NMe2)4 with NH3 is ten million times too slow, for no known reason, and Fe(CO)4 with H2, which changes spin, 20,000 times too fast. Its 20 activation energies are off by 7 kJ/mol (42%), which missed. In that order CCSD(T), which lacks that Ti case, is off by 6%, 16%, elevenfold, eightfold and 21%. Four more cases have no calculated rate. Nearly all the rates are of silanes and germanes, and none is of Mo, W, Ru, Rh or Ir, nor of an exchange between centres, a silylation, an addition to an oxo or a transfer of O.", "In 47 random cases with a rate, most of them small, a separate search from other random starts gave one over ten times higher in 1 (2%), by 300,000 times, and over ten times lower in 2.", "DFT refines only the potential's lowest saddle for a stage, unless that fails. "], "molecules": {"Cu(iPr-amd)": {"spin": "singlet", "reacting_bonds": ["Cu–N 2.02 Å, order 0.49; summed over that group's 2 donor atoms, 0.97"], "charges_e": ["Cu +0.36"], "dipole_D": 0.46, "symmetry_number": 2}, "N2H4": {"spin": "singlet", "reacting_bonds": ["H–N 1.02 Å, order 0.99"], "dipole_D": 2.04, "symmetry_number": 2}, "Cu(NH2NH)": {"spin": "singlet", "reacting_bonds": ["Cu–N 1.84 Å, order 1.01; summed over that group's 2 donor atoms, 1.08"], "charges_e": ["Cu +0.32"], "dipole_D": 4.08, "symmetry_number": 1}, "HiPr-amd": {"spin": "singlet", "reacting_bonds": ["H–N 1.01 Å, order 0.98"], "dipole_D": 2.27, "symmetry_number": 1}}, "reaction_enthalpy_at_298_K_kJ_mol": {"ωB97M-V": 76.4, "PW6B95-D3(BJ)": 71.2, "PBE0-D3(BJ)": 68.2, "r²SCAN-D4": 55.8, "range": "20.6 kJ/mol, 30% of their mean size", "signs": "agree"}, "of_which_zero_point_kJ_mol": 1.0, "reaction_entropy_at_298_K_J_mol_K": 24.9, "ωB97M-V_reaction_free_energy_at_1_bar_kJ_mol": {"100 °C": 66.8, "200 °C": 63.7, "300 °C": 60.5, "400 °C": 57.2}, "paths": [{"whole_spin": "singlet", "tries": 112, "path": "The lowest found. A lower one may exist.", "stages": [{"saddle_between": "the reactants' complex and the products' complex, by descents on the potential, whose saddle is like this one", "imaginary_mode_cm-1": "1277i", "enthalpy_over_the_free_reactants_at_298_K_kJ_mol": {"ωB97M-V": -72.7, "PW6B95-D3(BJ)": -67.3, "PBE0-D3(BJ)": -85.7, "r²SCAN-D4": -102.9, "range": "35.6 kJ/mol, 43% of their mean size", "signs": "agree"}, "of_which_zero_point_kJ_mol": -3.7, "entropy_at_298_K_J_mol_K": -174.4, "parting": ["Cu–N 1.92 Å, order 0.57", "H–N 1.35 Å, order 0.57"], "forming": ["Cu–N 1.93 Å, order 0.67; summed over that group's 2 donor atoms, 0.69", "H–N 1.28 Å, order 0.47"], "charge_on_the_first_reactants_atoms_e": 0.14, "structure_Å": "Cu 0.00 0.00 0.00; C -3.93 0.66 -1.19; H -3.96 0.18 -2.17; H -4.69 0.18 -0.55; H -4.22 1.71 -1.31; C -2.57 0.55 -0.53; N -1.60 -0.18 -1.05; C -1.73 -0.92 -2.31; H -2.75 -1.33 -2.41; C -1.44 -0.01 -3.51; H -2.14 0.84 -3.55; H -1.51 -0.56 -4.46; H -0.42 0.40 -3.42; C -0.77 -2.10 -2.27; H -0.99 -2.76 -1.41; H -0.84 -2.70 -3.20; H 0.27 -1.75 -2.18; N -2.36 1.20 0.62; C -3.35 2.08 1.23; H -4.37 1.76 0.96; C -3.23 1.99 2.75; H -3.96 2.64 3.25; H -2.22 2.30 3.08; H -3.40 0.95 3.09; C -3.16 3.53 0.75; H -3.90 4.20 1.21; H -2.15 3.88 1.03; H -3.25 3.60 -0.34; N 0.05 1.05 1.62; H -1.20 1.22 1.17; H 0.59 1.90 1.68; N 0.06 0.47 2.94; H -0.91 0.27 3.19; H 0.53 -0.43 2.91"}], "lowest_complexes_found": [{"what": "the reactants' complex", "enthalpy_over_the_free_reactants_at_298_K_kJ_mol": {"ωB97M-V": -126.9, "PW6B95-D3(BJ)": -122.5, "PBE0-D3(BJ)": -131.1, "r²SCAN-D4": -150.5, "range": "28.0 kJ/mol, 21% of their mean size", "signs": "agree"}, "entropy_at_298_K_J_mol_K": -170.2, "parting": ["Cu–N 1.88 Å, order 0.70; summed over that group's 2 donor atoms, 0.77", "H–N 1.02 Å, order 0.98"], "forming": ["Cu–N 1.95 Å, order 0.55; summed over that group's 2 donor atoms, 0.58", "H–N 2.38 Å, order 0.05"], "charge_on_the_first_reactants_atoms_e": -0.14}]}], "rates": {"°C": [100, 200, 300, 400], "log10_rate_constant_cm3_per_molecule_and_s": {"ωB97M-V": [-18.9, -16.5, -15.0, -13.8], "PW6B95-D3(BJ)": [-18.1, -15.9, -14.5, -13.4], "PBE0-D3(BJ)": [-17.7, -15.6, -14.2, -13.2], "r²SCAN-D4": [-16.0, -14.2, -13.1, -12.2], "range": [2.9, 2.3, 1.9, 1.6]}, "ωB97M-V_log10_chance_per_collision": [-9.5, -7.2, -5.7, -4.6], "ωB97M-V_limited_at_300_°C_by": "the products' parting, so this is only a ceiling, and the need to line up can make the real rate far lower", "ωB97M-V_tunnelling_factor_at_the_highest_saddle": [1.0, 1.0, 1.0, 1.0]}, "doubts": ["Some of these results are doubtful; see the notes after them."], "notes_on_the_results": {"doubts": ["Its highest saddle lies below the free reactants in electronic energy, where transition-state theory overstates the rate. No barrier was sought on the way into the complex before it.", "At 100 °C and 1 bar a complex's free energy in ωB97M-V is 63 kJ/mol under both the free reactants' and the products'. So once collisions have cooled it the pair can be held there, and the products may come far more slowly than this rate, which counts only free reactants."]}, "run_times": ["search over shapes, conformers and spins, with the learned potential OrbMol-v2, 2 runs (28 atoms): 116 to 158 s each on 16 vCPUs (AMD EPYC).", "ωB97X-D3(BJ) relaxations and vibrations, and single points in four functionals, in PySCF, 2 runs (6 to 28 atoms): 280 to 2,602 s each on 16 vCPUs (AMD EPYC).", "search over shapes, conformers and spins, with the learned potential OrbMol-v2, 2 runs (6 atoms): 16 to 40 s each on 4 vCPUs (AMD EPYC).", "ωB97X-D3(BJ) relaxations and vibrations, and single points in four functionals, in PySCF (6 atoms): 35 s on 4 vCPUs (AMD EPYC).", "ωB97X-D3(BJ) relaxations and vibrations, and single points in four functionals, in PySCF (28 atoms): 2,157 s on 8 vCPUs (AMD EPYC).", "search for a reaction's path, with the learned potential OrbMol-v2 (34 atoms): 1,560 s on 16 vCPUs (AMD EPYC).", "ωB97X-D3(BJ) saddle search and vibrations, and single points in four functionals, in PySCF (34 atoms): 4,021 s on 16 vCPUs (AMD EPYC).", "ωB97X-D3(BJ) relaxation of a complex, its vibrations, and single points in four functionals, in PySCF (34 atoms): 4,545 s on 16 vCPUs (AMD EPYC)."]}